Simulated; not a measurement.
{"material": "amorphous Si₆₆Y₃₄ oxynitride with 18% N", "family": "silicate, aluminate and oxynitride glasses", "design": {"Al": 0, "Mg": 0, "Sr": 0, "La": 0, "Y": 34, "Sc": 0, "Ta": 0, "Ti": 0, "nitrogen": 18}, "nominal_atomic_percent": {"Si": 24.64, "Y": 12.69, "O": 51.39, "N": 11.28}, "method": "One small cell of this glass, which a learned potential quenched from the melt. r²SCAN in the DFT code relaxed the atoms without spin, in a cell whose volume the potential had set, and HSE06 was run on the result. A gap lies between a cell's highest filled and lowest empty levels at Γ, so tail and defect states count. The formation energy is from the elements' crystals and O₂ and N₂ molecules, with no correction. The quench is many orders of magnitude faster than any real melt's, and the glass has no hydrogen or pores, so a deposited film may be denser or lighter. This composition may crystallise, unmix or lose nitrogen when it is really melted.", "check_against_measurements": "None of these values has been checked against measurements.", "atoms_in_the_cell": {"N": 9, "O": 40, "Si": 20, "Y": 9}, "shows_crystalline_order": false, "formation_energy_ev_per_atom": -2.829, "r2scan_gap_ev": 3.886, "hse06_gap_ev": 4.838, "relaxation": {"converged": true, "steps": 7, "energy_change_ev": -0.127, "largest_force_left_ev_per_angstrom": 0.057}, "structure_from_the_learned_potential": {"cubic_cell_side_angstrom": 10.141, "positions_angstrom": {"N": [[9.592, 1.092, 5.581], [7.556, 7.026, 6.394], [5.16, 6.842, 3.519], [1.572, 2.126, 9.499], [7.948, 1.024, 3.173], [0.597, 0.261, 3.031], [0.502, 9.639, 0.095], [2.268, 4.259, 0.929], [8.898, 8.829, 4.524]], "O": [[2.723, 8.98, 8.757], [2.531, 1.745, 1.955], [8.981, 4.845, 1.557], [5.672, 5.751, 8.35], [5.078, 4.693, 5.448], [5.242, 0.171, 3.026], [8.045, 9.575, 7.088], [4.212, 2.281, 0.166], [2.035, 5.663, 3.176], [3.228, 3.795, 7.933], [5.193, 9.5, 8.88], [6.907, 4.623, 3.626], [9.464, 3.85, 5.708], [7.966, 6.967, 9.091], [1.455, 2.531, 6.709], [5.989, 1.931, 4.905], [6.381, 5.689, 1.299], [5.87, 2.805, 7.499], [2.666, 9.166, 1.754], [0.2, 7.888, 2.223], [9.434, 1.208, 8.405], [5.693, 8.231, 1.02], [6.443, 9.464, 5.053], [4.266, 4.312, 2.973], [3.929, 0.203, 6.708], [8.08, 6.808, 2.917], [0.637, 4.454, 8.442], [1.095, 2.681, 4.089], [7.039, 0.422, 0.646], [7.018, 2.937, 1.092], [0.79, 7.126, 8.943], [0.477, 9.273, 7.449], [3.85, 6.312, 1.232], [2.259, 7.928, 4.599], [4.249, 7.877, 6.83], [0.014, 6.499, 4.541], [9.372, 1.749, 0.868], [7.969, 4.78, 7.673], [1.916, 5.659, 5.952], [3.003, 0.962, 4.443]], "Si": [[1.698, 3.255, 8.188], [1.862, 1.389, 3.404], [2.676, 2.668, 0.609], [5.288, 6.891, 1.805], [5.321, 5.208, 3.896], [4.041, 9.174, 7.797], [0.164, 1.172, 9.819], [1.687, 6.454, 4.538], [7.668, 8.574, 5.767], [7.832, 1.6, 1.46], [9.48, 0.248, 7.089], [9.365, 7.534, 3.521], [1.121, 8.703, 8.876], [1.065, 9.264, 1.778], [9.315, 0.293, 4.008], [7.658, 5.347, 2.287], [7.18, 6.216, 7.869], [3.122, 5.114, 2.085], [0.311, 2.599, 5.515], [6.444, 0.673, 3.98]], "Y": [[4.101, 2.241, 6.183], [9.872, 5.783, 6.862], [7.183, 3.568, 5.914], [5.846, 3.604, 9.504], [4.069, 9.015, 4.635], [3.917, 5.753, 7.004], [7.136, 8.895, 9.499], [4.491, 0.035, 0.973], [0.429, 5.472, 0.288]]}}, "structure_relaxed_by_dft": {"cubic_cell_side_angstrom": 10.141, "positions_angstrom": {"N": [[9.651, 1.065, 5.589], [7.54, 7.003, 6.358], [5.088, 6.844, 3.517], [1.557, 2.146, 9.482], [7.955, 1.029, 3.186], [0.596, 0.255, 3.034], [0.543, 9.677, 0.121], [2.243, 4.247, 0.941], [8.908, 8.823, 4.525]], "O": [[2.772, 9.035, 8.821], [2.509, 1.699, 1.922], [8.952, 4.846, 1.593], [5.715, 5.763, 8.349], [5.05, 4.692, 5.451], [5.24, 0.185, 3.009], [8.088, 9.539, 7.074], [4.18, 2.266, 0.154], [2.046, 5.72, 3.137], [3.235, 3.805, 7.948], [5.226, 9.547, 8.863], [6.876, 4.64, 3.634], [9.462, 3.817, 5.689], [8.05, 6.953, 9.047], [1.473, 2.555, 6.698], [5.988, 1.909, 4.922], [6.369, 5.708, 1.312], [5.849, 2.84, 7.49], [2.659, 9.106, 1.788], [0.175, 7.901, 2.215], [9.441, 1.201, 8.401], [5.636, 8.231, 1.036], [6.448, 9.463, 5.045], [4.259, 4.308, 2.957], [3.899, 0.229, 6.72], [8.04, 6.839, 2.93], [0.634, 4.476, 8.404], [1.101, 2.678, 4.072], [7.143, 0.365, 0.668], [6.979, 2.889, 1.08], [0.894, 7.143, 9.056], [0.522, 9.265, 7.505], [3.853, 6.276, 1.183], [2.223, 7.96, 4.594], [4.231, 7.901, 6.852], [0.017, 6.487, 4.507], [9.383, 1.795, 0.869], [7.99, 4.77, 7.633], [1.939, 5.673, 5.914], [3.007, 0.951, 4.418]], "Si": [[1.702, 3.276, 8.176], [1.862, 1.382, 3.39], [2.651, 2.664, 0.602], [5.249, 6.882, 1.811], [5.29, 5.214, 3.9], [4.054, 9.205, 7.811], [0.158, 1.185, 9.825], [1.692, 6.479, 4.515], [7.67, 8.562, 5.754], [7.847, 1.589, 1.458], [9.513, 0.212, 7.099], [9.352, 7.531, 3.513], [1.174, 8.72, 8.929], [1.06, 9.264, 1.793], [9.319, 0.287, 4.016], [7.636, 5.371, 2.307], [7.225, 6.205, 7.856], [3.119, 5.114, 2.076], [0.337, 2.587, 5.503], [6.433, 0.666, 3.976]], "Y": [[4.109, 2.244, 6.181], [9.869, 5.751, 6.784], [7.158, 3.576, 5.909], [5.79, 3.611, 9.517], [4.037, 9.005, 4.631], [3.93, 5.772, 7.044], [7.107, 8.828, 9.568], [4.441, 0.02, 0.974], [0.391, 5.456, 0.292]]}}, "run_times": ["a learned potential's quench at 7 K/ps in LAMMPS, 4 melts to a run, 4 runs (399 to 402 atoms): 4,473 to 4,693 s each on 4 vCPUs (AMD EPYC).", "a learned potential's quench of 6 small cells in LAMMPS (83 atoms): 190 s on 4 vCPUs (AMD EPYC).", "r²SCAN relaxation, 6 runs (78 to 83 atoms): 60 to 99 s each on 16 vCPUs (Intel Xeon).", "r²SCAN single point, 6 runs (78 to 83 atoms): 9 to 17 s each on 16 vCPUs (Intel Xeon).", "HSE06 single point, 6 runs (78 to 83 atoms): 19 to 35 s each on 16 vCPUs (Intel Xeon)."]}